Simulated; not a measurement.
{"title": "Ordered monolayers of R–NH₂ (R = octyl) on bare NiAl(110)", "method": "Plane-wave PAW DFT in VASP 6.6.1, at 0 K with no vibrations. rev-vdW-DF2 relaxed the structures, and r²SCAN+rVV10, optB88-vdW and BEEF-vdW are single points on those. The three vdW-DFs use VASP's recommended PAW datasets at 500 eV, and r²SCAN+rVV10 harder ones at 600 eV. The single points have real-space projectors, a dipole correction and on a metal a finer mesh of k-points than the relaxations. Smearing is Gaussian, of 0.15 eV on a metal and otherwise 0.03, and energies are extrapolated to none. At each density, rigid molecules with extended chains were packed from random starts, the learned potential PET-MAD-S with D3 relaxed and varied the best of those, and DFT relaxed the lowest few. The free molecule is the lowest of up to four conformers, with its chain extended.", "known_errors": "This kind of calculation missed our marks against measured monolayers, each of which was compared at its measured density, or else at the one with the lowest energy per molecule. For 33 layers the change of work function was off by 0.5 to 0.6 eV (69 to 87%, by the functional), mostly too negative, which is about as poor as guessing one value. Only 8 of those were measured from a clean face, and there rev-vdW-DF2 was off by 0.4 eV (56%). The tilts of 22 were off by 23° (109%), mostly too large. The thicknesses of 13 were off by 18%, and the densities of 18 by 19%, both mostly too small. The energies are unchecked. A second, harder search of 55 random layers found a packing over 0.1 eV lower for 3 of them, by up to 0.3 eV (16%). It moved their changes of work function, which depend strongly on the packing, by about 0.14 eV (12%) on average, and by up to 1.6 eV. Finer k-points moved 16 layers' energies by at most 0.02 eV (0.3% on average). The layer is a perfect crystal with at most three molecules in its cell, on a flat face. So small a cell can space the heads unevenly, which overstates a layer's crowding. A real layer has disordered chains, domains and pinholes, and may rebuild the face, as thiolates do on Cu, Ag and Au by binding adatoms. The search started from the stated form of the head, with acidic protons free to move, so another form may be lower. No barrier to forming the layer, or to its falling apart, was calculated. The energies leave out the entropy that a gas loses on binding, and any solvent, so they don't by themselves say which density forms. ", "face": {"name": "bare NiAl(110)", "made": "The slab was cut from the bulk crystal, with 4 atomic layers. The lowest 2 are held at the bulk's places. It keeps the lattice constants of r²SCAN+rVV10, and was relaxed again in each layer's own cell."}, "molecule": {"formula": "C₈H₁₉N", "smiles": "NCCCCCCCC", "R": "octyl"}, "equation": "R–NH₂ → RNH₂*", "notation": "* marks what is on the face, and a negative energy is downhill from the clean face and the gas. A tilt is from the face's normal, and the thickness runs from the clean face's highest atom to each molecule's highest, both other than H, and is averaged over the cell's molecules. The change of work function is that of the vacuum level over the face, against that under the slab.", "layers": [{"molecules_per_nm²": 4.33, "area_per_molecule_Å²": 23.1, "molecules_in_the_cell": 1, "k_points": "9×9", "energy_of_the_equation_per_molecule_eV": {"rev-vdW-DF2": -1.36, "r²SCAN+rVV10": -1.37, "optB88-vdW": -1.61, "BEEF-vdW": -1.06}, "energy_per_area_in_rev-vdW-DF2_eV_per_nm²": -5.9, "change_of_work_function_eV": {"rev-vdW-DF2": -2.92, "r²SCAN+rVV10": -3.07, "optB88-vdW": -2.92, "BEEF-vdW": -2.91}, "work_function_of_the_clean_slab_eV": {"rev-vdW-DF2": 4.97, "r²SCAN+rVV10": 4.9, "optB88-vdW": 4.91, "BEEF-vdW": 4.93}, "tilt_of_each_tail_degrees": [34], "thickness_Å": 10.7, "gauche_bonds_within_the_cell's_tails": 0, "each_molecule's_bonds_to_the_face_Å": ["N–Al 2.13"], "packings_relaxed_with_the_potential": 74, "DFT's_other_packings_above_it_eV_per_molecule": [0.03, 0.03]}, {"molecules_per_nm²": 3.46, "area_per_molecule_Å²": 28.9, "molecules_in_the_cell": 2, "k_points": "4×8", "energy_of_the_equation_per_molecule_eV": {"rev-vdW-DF2": -1.4, "r²SCAN+rVV10": -1.46, "optB88-vdW": -1.66, "BEEF-vdW": -0.96}, "energy_per_area_in_rev-vdW-DF2_eV_per_nm²": -4.9, "change_of_work_function_eV": {"rev-vdW-DF2": -2.5, "r²SCAN+rVV10": -2.62, "optB88-vdW": -2.51, "BEEF-vdW": -2.5}, "work_function_of_the_clean_slab_eV": {"rev-vdW-DF2": 4.91, "r²SCAN+rVV10": 4.88, "optB88-vdW": 4.89, "BEEF-vdW": 4.91}, "tilt_of_each_tail_degrees": [55, 55], "thickness_Å": 8.1, "gauche_bonds_within_the_cell's_tails": 0, "each_molecule's_bonds_to_the_face_Å": ["N–Al 2.14", "N–Al 2.13"], "packings_relaxed_with_the_potential": 80, "DFT's_other_packings_above_it_eV_per_molecule": [0.05, 0.08]}], "between_the_densities": {"molecules_per_nm²_with_the_lowest_energy_per_molecule": {"rev-vdW-DF2": 3.46, "r²SCAN+rVV10": 3.46, "optB88-vdW": 3.46, "BEEF-vdW": 4.33}, "one_density_is_within_0.05_eV_of_the_lowest_in_every_method": false, "energy_of_each_added_molecule_eV": {"from 3.46 to 4.33 per nm²": {"rev-vdW-DF2": -1.2, "r²SCAN+rVV10": -1.0, "optB88-vdW": -1.4, "BEEF-vdW": -1.5}}, "note": "An added molecule's energy is a small difference between two layers, which magnifies their errors several times."}, "structure_of_one_layer": {"molecules_per_nm²": 4.33, "cell_Å": [[-2.857, 4.041, 0.0], [-2.857, -4.041, 0.0], [0.0, 0.0, 36.0]], "atoms_Å": ["Ni -2.86 2.02 1.00 held", "Al -4.29 0.00 1.00 held", "Ni 0.00 0.00 3.02 held", "Al -1.43 -2.02 3.02 held", "Ni -2.88 -2.02 5.05", "Al -1.43 -0.01 5.05", "Ni -2.88 0.01 6.96", "Al -1.41 2.02 7.33", "Ni -2.86 -2.02 1.00 held", "Al -1.43 0.00 1.00 held", "Ni -2.86 0.00 3.02 held", "Al -1.43 2.02 3.02 held", "Ni -2.84 2.02 5.06", "Al -4.29 0.01 5.04", "Ni 0.02 -0.00 6.97", "Al -1.44 -2.00 7.15", "N -1.56 1.79 9.45", "C -1.38 2.96 10.34", "C -2.21 2.91 11.61", "C -2.06 4.18 12.45", "C -2.94 4.20 13.70", "C -2.76 5.46 14.54", "C -3.66 5.48 15.78", "C -3.50 6.74 16.63", "C -4.40 6.75 17.86", "H -0.93 1.00 9.67", "H -2.52 1.42 9.49", "H -1.65 3.85 9.74", "H -0.30 3.05 10.56", "H -3.28 2.78 11.33", "H -1.94 2.02 12.22", "H -2.29 5.06 11.82", "H -0.99 4.30 12.74", "H -4.00 4.10 13.40", "H -2.71 3.31 14.32", "H -1.70 5.55 14.85", "H -2.97 6.35 13.91", "H -3.45 4.59 16.40", "H -4.72 5.39 15.46", "H -3.71 7.63 16.01", "H -2.44 6.84 16.94", "H -4.16 5.90 18.53", "H -5.46 6.66 17.58", "H -4.28 7.68 18.45"]}, "run_times": ["rev-vdW-DF2 relaxation of a molecule in VASP, with the learned potential PET-MAD-S choosing the steps, 2 runs (28 atoms): 209 to 240 s each on 32 vCPUs (AMD EPYC, Intel Xeon).", "single points of a molecule in VASP, in rev-vdW-DF2, optB88-vdW, BEEF-vdW (28 atoms): 288 s on 32 vCPUs (AMD EPYC).", "single points of a molecule in VASP, in r²SCAN+rVV10 (28 atoms): 267 s on 32 vCPUs (AMD EPYC).", "search over packings with the learned potential PET-MAD-S and D3 (44 atoms): 156 s on 16 vCPUs (Intel Xeon).", "rev-vdW-DF2 relaxation in VASP, with the learned potential PET-MAD-S choosing the steps, 9 runs (16 to 44 atoms): 434 to 2,666 s each on 16 vCPUs (AMD EPYC, Intel Xeon).", "single points in VASP, in rev-vdW-DF2, optB88-vdW, BEEF-vdW, 6 runs (16 to 44 atoms): 1,271 to 3,293 s each on 16 vCPUs (AMD EPYC, Intel Xeon).", "single points in VASP, in r²SCAN+rVV10, 4 runs (16 to 96 atoms): 2,633 to 12,031 s each on 32 vCPUs (AMD EPYC, Intel Xeon).", "single points in VASP, in rev-vdW-DF2, with spin (44 atoms): 641 s on 16 vCPUs (Intel Xeon).", "search over packings with the learned potential PET-MAD-S and D3 (96 atoms): 591 s on 32 vCPUs (AMD EPYC).", "rev-vdW-DF2 relaxation in VASP, with the learned potential PET-MAD-S choosing the steps, 3 runs (96 atoms): 1,915 to 2,690 s each on 32 vCPUs (AMD EPYC, Intel Xeon).", "single points in VASP, in rev-vdW-DF2, optB88-vdW, BEEF-vdW, 2 runs (96 atoms): 3,234 to 3,493 s each on 32 vCPUs (AMD EPYC).", "single points in VASP, in rev-vdW-DF2, with spin (96 atoms): 955 s on 32 vCPUs (AMD EPYC)."]}